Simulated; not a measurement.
{"material": "Fm-3m BaTe(100) on Fd-3m Si(100)", "family": "junctions of semiconductors and insulators", "design": {"substrate": "Si", "film": "BaTe", "fit": 1}, "method": "One abrupt interface between two stoichiometric slabs in vacuum, at 0 K, with the film strained to the substrate. Indices are on the axes of each space group's standard setting. Each crystal was relaxed beforehand in r²SCAN+rVV10 in VASP. The learned potential PET-MAD ranked its faces and endings, and with D3 chose the arrangement, and but for magnetic metals and some other magnets set the film's thinning and inner displacements and each slab's far face, which DFT holds as they are. r²SCAN+rVV10 in our DFT code (PAW, 480 eV, dipole correction) relaxed up to 6 Å on each side of the interface, and the same atoms of each slab alone, for up to three pairs of endings. The values are those of the pair with the highest work of separation less the cost of its two cuts, which is the potential's less what the bare slabs gain in DFT. Band edges are those of the unstrained bulk crystals in HSE06, plus any spin–orbit shift from r²SCAN in VASP, lined up by the atoms' potentials in each slab's middle, and followed to the interface along any field there.", "check_against_measurements": {"summary": "The valence offsets were compared with published measurements on 103 pairs, whatever face was measured, and the conduction offsets on 40, many of them derived from measured gaps. They were 0.91 and 0.93 eV off (root mean square). Half of the valence offsets were within 0.38 eV, but 19 missed by over 1 eV, and the worst by 3.9 eV. Sorted afterwards, those with a face that is said to be made neutral by a partly filled plane, or with a warning of a field, did no better than predicting no change, and those with a gap of over 6 eV were about 1.2 eV off. The work and the dipole are unchecked. About a fifth of the library was added after this comparison: most of its magnets, ordered alloys and semimetals, every crystal of over 24 atoms, and those with Pr, Nd or a noble gas.", "properties": {"valence offset": {"bar": "missed, with a mean error in a change of 0.92 eV, against a bar of 0.35 and 1.76 for predicting no change", "least_change_taken_as_resolved": "0.95 eV"}, "conduction offset": {"bar": "missed, with a mean error in a change of 0.70 eV, against a bar of 0.35 and 1.42 for predicting no change", "least_change_taken_as_resolved": "0.95 eV"}}}, "known_limit": "Our DFT code often warns that a k-mesh, which is shifted off Γ, lacks the crystal's symmetry. For 107 bulk crystals with that warning, the HSE06 gaps were within 0.1 eV of VASP's. Its effect on the slabs is untested.", "warnings": ["Nothing tests how far the two crystals would react in time, or whether this interface could be grown. Other faces, endings or oxygen contents can give very different values."], "substrate": {"formula": "Si", "space_group": "Fd-3m", "lattice_lengths_A": [5.431, 5.431, 5.431], "face": "(100)", "cells_in_the_ending": 1, "outer_planes_before_relaxing": "Si, Si at 1.4 Å, Si at 2.7 Å", "hse06_gap_eV": 1.12, "r2scan_rvv10_gap_without_spin_orbit_coupling_eV": 0.72, "spin_orbit_coupling_included": false, "bare_ionisation_energy_eV": 5.36, "bare_electron_affinity_eV": 4.24}, "film": {"formula": "BaTe", "space_group": "Fm-3m", "lattice_lengths_A": [7.02, 7.02, 7.02], "face": "(100)", "cells_in_the_ending": 1, "outer_planes_before_relaxing": "BaTe, BaTe at 3.5 Å", "on_the_relaxed_bare_face": "each element's outermost atom lies at a depth of 0.0 Å for Te and 0.1 Å for Ba", "note": "The lattice lengths are the unstrained crystal's, and the bare levels the strained film's.", "hse06_gap_eV": 2.04, "r2scan_rvv10_gap_without_spin_orbit_coupling_eV": 1.92, "spin_orbit_coupling_included": true, "bare_ionisation_energy_eV": 4.49, "bare_electron_affinity_eV": 2.45}, "fit": "5 cells of BaTe(100) on 8 of Si(100), with [031] along [001], in 118.0 Å² and 212 atoms; the film is strained by −2.1% and −2.1% in the plane and +0.7% along its normal", "values": {"valence_offset_eV": -0.84, "conduction_offset_eV": 0.09, "work_of_separation_J_per_m2": 0.67, "shortest_distance_across_A": 2.61, "interface_dipole_eV": -1.71, "alignment": "between types I and II, as the two conduction edges are nearly level"}, "standard_errors": {}, "definitions": {"valence_offset_eV": "The film's valence edge less the substrate's.", "conduction_offset_eV": "The film's conduction edge less the substrate's.", "work_of_separation_J_per_m2": "The energy to part the interface into two relaxed slabs, with the film still strained.", "shortest_distance_across_A": "The shortest distance between an atom of the substrate and one of the film.", "interface_dipole_eV": "How far joining raises the film's levels against the substrate's, from where a common vacuum level puts them."}, "search": ["the learned potential PET-MAD, with D3's dispersion, relaxed 32 placings, and has a work of separation of 0.64 J/m² for this one", "Si ends, before relaxing and in one cell of its face, in Si, Si at 1.4 Å, Si at 2.7 Å", "BaTe ends, before relaxing and in one cell of its face, in BaTe, BaTe at 3.5 Å", "the far face of Si, away from the interface, is capped with hydrogen, which the count of atoms includes"], "other_endings": [], "bonding": "shortest distance across 2.61 Å (Te–Si, the film's atom first); contacts within 1.17 times their covalent radii and 0.7 Å of both atoms' shortest: Te–Si 2.5 per nm² at 2.61–2.73 Å, Ba–Si 6.8 per nm² at 3.11–3.80 Å", "structure": {"cell_A": [[7.681, 7.681, 0.0], [-7.681, 7.681, 0.0], [0.0, 0.0, 57.6]], "symbols": "Si Si Si Si Si Si Si Si Si Si Si Si Si Si Si Si Si H H Si Si Si Si Si Si Si Si Si Si Si Si Si Si Si Si Si H H Si Si Si Si Si Si Si Si Si Si Si Si Si Si Si Si Si H H Si Si Si Si Si Si Si Si Si Si Si Si Si Si Si Si Si H H Si Si Si Si Si Si Si Si Si Si Si Si Si Si Si Si Si H H Si Si Si Si Si Si Si Si Si Si Si Si Si Si Si Si Si H H Si Si Si Si Si Si Si Si Si Si Si Si Si Si Si Si Si H H Si Si Si Si Si Si Si Si Si Si Si Si Si Si Si Si Si H H Ba Te Ba Te Ba Te Ba Te Ba Te Ba Te Ba Te Ba Te Ba Te Ba Te Ba Te Ba Te Ba Te Ba Te Ba Te Ba Te Ba Te Ba Te Ba Te Ba Te Ba Te Ba Te Ba Te Ba Te Ba Te Ba Te Ba Te Ba Te Ba Te Ba Te", "substrate_atoms": 152, "positions_from_the_learned_potential_A": [[-1.92, 6.06, 8.49], [-3.84, 5.74, 9.78], [3.84, 11.5, 11.14], [-1.92, 3.84, 12.49], [-1.92, 5.76, 13.85], [-3.84, 5.76, 15.2], [3.84, 11.52, 16.56], [-1.92, 3.84, 17.92], [-1.92, 5.76, 19.28], [-3.84, 5.76, 20.64], [-3.84, 3.84, 21.99], [-1.92, 3.84, 23.35], [-1.92, 5.76, 24.71], [-3.84, 5.77, 25.99], [3.84, 11.51, 27.26], [-2.03, 3.88, 28.72], [-2.67, 5.74, 30.0], [-1.93, 7.53, 8.26], [-1.92, 5.5, 7.12], [-1.92, 9.9, 8.49], [-3.84, 9.58, 9.78], [-3.84, 7.66, 11.14], [-1.92, 7.68, 12.49], [-1.92, 9.6, 13.85], [-3.84, 9.6, 15.2], [-3.84, 7.68, 16.56], [-1.92, 7.68, 17.92], [-1.92, 9.6, 19.28], [-3.84, 9.6, 20.64], [-3.84, 7.68, 21.99], [-1.92, 7.68, 23.35], [-1.92, 9.6, 24.71], [-3.85, 9.64, 26.02], [-3.84, 7.7, 27.28], [-2.05, 7.62, 28.76], [-2.83, 9.44, 30.04], [-1.93, 11.37, 8.26], [-1.92, 9.34, 7.12], [1.92, 2.22, 8.49], [-0.0, 1.9, 9.78], [0.0, 15.34, 11.14], [-5.76, 7.68, 12.49], [-5.76, 9.6, 13.85], [0.0, 1.92, 15.2], [0.0, 0.0, 16.56], [-5.76, 7.68, 17.92], [-5.76, 9.6, 19.28], [0.0, 1.92, 20.64], [-7.68, 7.68, 21.99], [-5.76, 7.68, 23.35], [-5.76, 9.6, 24.71], [0.0, 1.93, 26.13], [-0.0, 15.35, 27.52], [-5.67, 7.71, 28.73], [-5.22, 9.54, 30.16], [1.91, 3.69, 8.26], [-5.76, 9.34, 7.12], [1.92, 6.06, 8.49], [-0.0, 5.74, 9.78], [0.0, 3.82, 11.14], [1.92, 3.84, 12.49], [1.92, 5.76, 13.85], [0.0, 5.76, 15.2], [0.0, 3.84, 16.56], [1.92, 3.84, 17.92], [1.92, 5.76, 19.28], [0.0, 5.76, 20.64], [0.0, 3.84, 21.99], [1.92, 3.84, 23.35], [1.92, 5.76, 24.71], [0.0, 5.76, 26.13], [0.02, 3.86, 27.56], [1.98, 3.84, 28.93], [2.61, 5.9, 30.05], [1.91, 7.53, 8.26], [1.92, 5.5, 7.12], [1.92, 9.9, 8.49], [-0.0, 9.58, 9.78], [0.0, 7.66, 11.14], [1.92, 7.68, 12.49], [1.92, 9.6, 13.85], [0.0, 9.6, 15.2], [0.0, 7.68, 16.56], [1.92, 7.68, 17.92], [1.92, 9.6, 19.28], [0.0, 9.6, 20.64], [0.0, 7.68, 21.99], [1.92, 7.68, 23.35], [1.92, 9.6, 24.71], [-0.01, 9.6, 26.13], [-0.0, 7.68, 27.53], [2.05, 7.76, 28.73], [2.61, 9.62, 30.06], [1.91, 11.37, 8.26], [1.92, 9.34, 7.12], [-5.76, 6.06, 8.49], [-0.0, 13.42, 9.78], [0.0, 11.5, 11.14], [1.92, 11.52, 12.49], [1.92, 13.44, 13.85], [0.0, 13.44, 15.2], [-0.0, 11.52, 16.56], [1.92, 11.52, 17.92], [-5.76, 5.76, 19.28], [0.0, 13.44, 20.64], [0.0, 11.52, 21.99], [1.92, 11.52, 23.35], [1.92, 13.44, 24.71], [-0.01, 13.42, 26.13], [-0.02, 11.5, 27.58], [2.04, 11.5, 28.75], [-5.05, 5.76, 29.9], [-5.77, 7.53, 8.26], [1.92, 13.18, 7.12], [5.76, 6.06, 8.49], [3.84, 5.74, 9.78], [-3.84, 11.5, 11.14], [-1.92, 11.52, 12.49], [5.76, 5.76, 13.85], [3.84, 5.76, 15.2], [-3.84, 11.52, 16.56], [-1.92, 11.52, 17.92], [-1.92, 13.44, 19.28], [3.84, 5.76, 20.64], [-3.84, 11.52, 21.99], [-1.92, 11.52, 23.35], [5.76, 5.76, 24.71], [3.85, 5.71, 26.01], [3.82, 3.84, 27.43], [-2.03, 11.45, 28.94], [5.07, 5.77, 30.07], [5.75, 7.53, 8.26], [-1.92, 13.18, 7.12], [-1.92, 2.22, 8.49], [3.84, 9.58, 9.78], [3.84, 7.66, 11.14], [5.76, 7.68, 12.49], [5.76, 9.6, 13.85], [3.84, 9.6, 15.2], [3.84, 7.68, 16.56], [5.76, 7.68, 17.92], [-1.92, 1.92, 19.28], [3.84, 9.6, 20.64], [3.84, 7.68, 21.99], [5.76, 7.68, 23.35], [5.76, 9.6, 24.71], [3.85, 9.57, 25.99], [3.87, 7.64, 27.29], [5.68, 7.68, 28.78], [4.98, 9.64, 29.83], [-1.93, 3.69, 8.26], [5.76, 9.34, 7.12], [1.65, 7.05, 50.4], [0.12, 10.13, 50.48], [0.11, 10.13, 46.98], [1.65, 7.06, 46.96], [1.64, 7.05, 43.45], [0.11, 10.13, 43.45], [0.11, 10.13, 39.91], [1.64, 7.05, 39.91], [1.64, 7.04, 36.44], [0.11, 10.1, 36.15], [0.41, 10.28, 32.4], [1.72, 6.74, 32.38], [-1.42, 13.2, 50.4], [4.73, 8.59, 50.48], [4.72, 8.59, 46.98], [-1.42, 13.2, 46.96], [-1.43, 13.2, 43.45], [4.72, 8.59, 43.45], [4.72, 8.59, 39.91], [-1.43, 13.2, 39.91], [-1.4, 13.19, 36.4], [4.68, 8.54, 36.43], [4.57, 8.75, 32.96], [-1.55, 13.3, 32.41], [0.12, 2.45, 50.4], [-1.42, 5.52, 50.48], [-1.42, 5.52, 46.98], [0.11, 2.45, 46.96], [0.11, 2.44, 43.45], [-1.43, 5.52, 43.45], [-1.43, 5.52, 39.91], [0.11, 2.44, 39.91], [0.08, 2.44, 36.45], [-1.42, 5.57, 36.44], [-1.41, 5.4, 32.97], [-0.03, 2.4, 33.07], [-2.96, 8.59, 50.4], [3.19, 3.98, 50.48], [3.19, 3.98, 46.98], [-2.96, 8.6, 46.96], [-2.96, 8.59, 43.45], [3.18, 3.98, 43.45], [3.18, 3.98, 39.91], [-2.96, 8.59, 39.91], [-2.95, 8.61, 36.42], [3.2, 3.99, 36.33], [3.08, 3.69, 32.83], [-2.54, 8.69, 32.59], [3.19, 11.66, 50.4], [-6.03, 7.06, 50.48], [-6.03, 7.06, 46.98], [3.19, 11.67, 46.96], [3.18, 11.66, 43.45], [-6.04, 7.05, 43.45], [-6.04, 7.05, 39.91], [3.18, 11.66, 39.91], [3.16, 11.68, 36.5], [-6.03, 7.09, 36.33], [-5.94, 7.23, 32.69], [3.19, 11.84, 33.19]], "relaxed_positions_A": [[-1.92, 6.06, 8.49], [-3.84, 5.74, 9.78], [3.84, 11.5, 11.14], [-1.92, 3.84, 12.49], [-1.92, 5.76, 13.85], [-3.84, 5.76, 15.2], [3.84, 11.52, 16.56], [-1.92, 3.84, 17.92], [-1.92, 5.76, 19.28], [-3.84, 5.76, 20.64], [-3.84, 3.84, 21.99], [-1.92, 3.84, 23.35], [-1.92, 5.76, 24.71], [-3.84, 5.76, 26.0], [3.86, 11.5, 27.28], [-2.02, 3.83, 28.72], [-2.52, 5.77, 29.96], [-1.93, 7.53, 8.26], [-1.92, 5.5, 7.12], [-1.92, 9.9, 8.49], [-3.84, 9.58, 9.78], [-3.84, 7.66, 11.14], [-1.92, 7.68, 12.49], [-1.92, 9.6, 13.85], [-3.84, 9.6, 15.2], [-3.84, 7.68, 16.56], [-1.92, 7.68, 17.92], [-1.92, 9.6, 19.28], [-3.84, 9.6, 20.64], [-3.84, 7.68, 21.99], [-1.92, 7.68, 23.35], [-1.92, 9.6, 24.71], [-3.86, 9.63, 26.03], [-3.83, 7.68, 27.3], [-2.0, 7.66, 28.74], [-2.8, 9.47, 30.03], [-1.93, 11.37, 8.26], [-1.92, 9.34, 7.12], [1.92, 2.22, 8.49], [-0.0, 1.9, 9.78], [0.0, 15.34, 11.14], [-5.76, 7.68, 12.49], [-5.76, 9.6, 13.85], [0.0, 1.92, 15.2], [0.0, 0.0, 16.56], [-5.76, 7.68, 17.92], [-5.76, 9.6, 19.28], [0.0, 1.92, 20.64], [-7.68, 7.68, 21.99], [-5.76, 7.68, 23.35], [-5.76, 9.6, 24.71], [0.01, 1.93, 26.13], [-0.02, 15.35, 27.53], [-5.68, 7.74, 28.78], [-5.2, 9.59, 30.15], [1.91, 3.69, 8.26], [-5.76, 9.34, 7.12], [1.92, 6.06, 8.49], [-0.0, 5.74, 9.78], [0.0, 3.82, 11.14], [1.92, 3.84, 12.49], [1.92, 5.76, 13.85], [0.0, 5.76, 15.2], [0.0, 3.84, 16.56], [1.92, 3.84, 17.92], [1.92, 5.76, 19.28], [0.0, 5.76, 20.64], [0.0, 3.84, 21.99], [1.92, 3.84, 23.35], [1.92, 5.76, 24.71], [0.01, 5.77, 26.12], [0.01, 3.86, 27.53], [1.97, 3.85, 28.91], [2.6, 5.91, 30.04], [1.91, 7.53, 8.26], [1.92, 5.5, 7.12], [1.92, 9.9, 8.49], [-0.0, 9.58, 9.78], [0.0, 7.66, 11.14], [1.92, 7.68, 12.49], [1.92, 9.6, 13.85], [0.0, 9.6, 15.2], [0.0, 7.68, 16.56], [1.92, 7.68, 17.92], [1.92, 9.6, 19.28], [0.0, 9.6, 20.64], [0.0, 7.68, 21.99], [1.92, 7.68, 23.35], [1.92, 9.6, 24.71], [-0.0, 9.61, 26.13], [0.03, 7.69, 27.51], [2.06, 7.78, 28.74], [2.75, 9.59, 30.06], [1.91, 11.37, 8.26], [1.92, 9.34, 7.12], [-5.76, 6.06, 8.49], [-0.0, 13.42, 9.78], [0.0, 11.5, 11.14], [1.92, 11.52, 12.49], [1.92, 13.44, 13.85], [0.0, 13.44, 15.2], [0.0, 11.52, 16.56], [1.92, 11.52, 17.92], [-5.76, 5.76, 19.28], [0.0, 13.44, 20.64], [0.0, 11.52, 21.99], [1.92, 11.52, 23.35], [1.92, 13.44, 24.71], [-0.01, 13.43, 26.14], [-0.01, 11.51, 27.57], [2.03, 11.43, 28.78], [-4.82, 5.73, 29.64], [-5.77, 7.53, 8.26], [1.92, 13.18, 7.12], [5.76, 6.06, 8.49], [3.84, 5.74, 9.78], [-3.84, 11.5, 11.14], [-1.92, 11.52, 12.49], [5.76, 5.76, 13.85], [3.84, 5.76, 15.2], [-3.84, 11.52, 16.56], [-1.92, 11.52, 17.92], [-1.92, 13.44, 19.28], [3.84, 5.76, 20.64], [-3.84, 11.52, 21.99], [-1.92, 11.52, 23.35], [5.76, 5.76, 24.71], [3.85, 5.72, 26.02], [3.82, 3.84, 27.43], [-2.01, 11.49, 28.93], [5.09, 5.81, 30.05], [5.75, 7.53, 8.26], [-1.92, 13.18, 7.12], [-1.92, 2.22, 8.49], [3.84, 9.58, 9.78], [3.84, 7.66, 11.14], [5.76, 7.68, 12.49], [5.76, 9.6, 13.85], [3.84, 9.6, 15.2], [3.84, 7.68, 16.56], [5.76, 7.68, 17.92], [-1.92, 1.92, 19.28], [3.84, 9.6, 20.64], [3.84, 7.68, 21.99], [5.76, 7.68, 23.35], [5.76, 9.6, 24.71], [3.84, 9.57, 26.0], [3.88, 7.64, 27.3], [5.66, 7.76, 28.8], [5.19, 9.67, 30.07], [-1.93, 3.69, 8.26], [5.76, 9.34, 7.12], [1.69, 7.08, 50.36], [0.15, 10.15, 50.44], [0.15, 10.15, 46.94], [1.69, 7.08, 46.92], [1.68, 7.08, 43.4], [0.14, 10.15, 43.4], [0.14, 10.15, 39.87], [1.68, 7.08, 39.87], [1.67, 7.06, 36.33], [0.14, 10.12, 36.16], [0.37, 10.21, 32.27], [1.7, 6.79, 32.43], [-1.38, 13.22, 50.36], [4.76, 8.62, 50.44], [4.76, 8.61, 46.94], [-1.38, 13.23, 46.92], [-1.39, 13.22, 43.4], [4.75, 8.61, 43.4], [4.75, 8.61, 39.87], [-1.39, 13.22, 39.87], [-1.36, 13.21, 36.29], [4.72, 8.57, 36.43], [4.59, 8.75, 32.97], [-1.5, 13.3, 32.42], [0.15, 2.47, 50.36], [-1.38, 5.54, 50.44], [-1.38, 5.54, 46.94], [0.15, 2.47, 46.92], [0.14, 2.47, 43.4], [-1.39, 5.54, 43.4], [-1.39, 5.54, 39.87], [0.14, 2.47, 39.87], [0.14, 2.45, 36.44], [-1.4, 5.57, 36.41], [-1.41, 5.35, 32.93], [0.06, 2.4, 33.15], [-2.92, 8.61, 50.36], [3.23, 4.01, 50.44], [3.22, 4.01, 46.94], [-2.92, 8.62, 46.92], [-2.93, 8.61, 43.4], [3.22, 4.0, 43.4], [3.22, 4.0, 39.87], [-2.93, 8.61, 39.87], [-2.92, 8.62, 36.31], [3.25, 4.01, 36.31], [3.12, 3.76, 32.8], [-2.59, 8.65, 32.62], [3.23, 11.68, 50.36], [-5.99, 7.08, 50.44], [-5.99, 7.08, 46.94], [3.22, 11.69, 46.92], [3.22, 11.68, 43.4], [-6.0, 7.08, 43.4], [-6.0, 7.08, 39.87], [3.22, 11.68, 39.87], [3.18, 11.7, 36.39], [-5.99, 7.09, 36.28], [-5.95, 7.27, 32.54], [3.11, 11.88, 33.05]], "largest_force_eV_per_A": 0.069}, "run_times": ["structure search with the learned potential PET-MAD and D3 (212 atoms): 346 s on 16 vCPUs (AMD EPYC).", "r²SCAN+rVV10 potentials and edges of a bulk crystal in our DFT code, 2 runs (2 atoms): 5 to 9 s each on 16 vCPUs (AMD EPYC, Intel Xeon).", "HSE06 band edges of a bulk crystal in our DFT code, 2 runs (2 atoms): 6 to 9 s each on 16 vCPUs (AMD EPYC, Intel Xeon).", "r²SCAN+rVV10 relaxation of a slab in our DFT code, 3 runs (60 to 212 atoms): 27 to 974 s each on 16 vCPUs (AMD EPYC, Intel Xeon).", "r²SCAN+rVV10 single point of a slab in our DFT code, 3 runs (60 to 212 atoms): 15 to 372 s each on 16 vCPUs (AMD EPYC)."]}